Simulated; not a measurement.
{"formula": "Sr2Ru7O18", "space_group": "P-1", "property": "orbital make-up of the electronic states", "method": {"name": "r²SCAN, with Löwdin's projections of the states", "program": "our DFT code", "known_error": "In our tests on 61 crystals, our DFT code and VASP agreed within 0.05 eV on a centre and 1 point on a share nine times in ten, but another choice of orbitals often changes a share by 10 to 60% of itself, and typically moves a centre by 0.1 eV, or by 0.3 for an early metal's d and 0.7 for a metal's p."}, "notes": ["Our DFT code projects the states on free atoms' orbitals, made orthogonal by Löwdin's method, and our own script averages over energy, so counts and shares are approximate.", "A shell's centre is the mean energy of the middle 80% of its filled states, over all its element's atoms, and its marks are the means around their 10% and 90% points. Its count includes its share of the bonds, so a formally empty shell has one too.", "What a shell has below the lowest energy that is counted, as in the 2s bands of N, O and F, is left out, so its count can be short.", "Energies are from the valence-band top, and states are counted down to −12 eV. A shell may have gaps between its marks, so its centre is a mean and needn't be a level. Weight in a distant band can pull a mark far out, and the centre too.", "The shares of the highest filled and the lowest empty state are means over any states that are degenerate with them. Those within 0.3 eV can differ, since a flatter band nearby can outweigh that state.", "The rest of the states lies in shells that aren't named, such as most elements' outer s, or in no orbital, as between the atoms. Most metals' empty p shells aren't projected on, so their neighbours' counts and shares take in part of that weight.", "The empty d shell of Sr is projected on for the shares, and not for the counts.", "The d shell of Sr is wide enough to take in part of the neighbours' states, so its weight in the filled states can be too high.", "The remaining notes are on the crystal's structure and ground state.", "r²SCAN can choose the wrong magnetic order, or give one to a crystal that really has none."], "caution": "The crystal's structure or ground state is in some doubt; see the notes after the results.", "values": {"filled_shells": {"Ru 4d": {"electrons_per_atom": 5.7, "centre_eV": -4.19, "lower_mark_eV": -7.5, "upper_mark_eV": -0.6}, "O 2p": {"electrons_per_atom": 4.8, "centre_eV": -4.35, "lower_mark_eV": -7.3, "upper_mark_eV": -1.7}}, "shares_within_0.3_eV_of_the_valence_band_top_percent": {"Ru 4d": 67, "O 2p": 29, "Sr 4d": 1, "the rest": 3}, "shares_within_0.3_eV_of_the_conduction_band_bottom_percent": {"Ru 4d": 65, "O 2p": 31, "Sr 4d": 1, "the rest": 3}, "shares_of_the_highest_filled_state_percent": {"Ru 4d": 67, "O 2p": 29, "Sr 4d": 1, "the rest": 3}, "shares_of_the_lowest_empty_state_percent": {"Ru 4d": 67, "O 2p": 29, "Sr 4d": 1, "the rest": 3}}, "structure": {"cell": {"a": 6.665, "b": 7.048, "c": 7.538, "alpha": 92.39, "beta": 95.24, "gamma": 115.94}, "sites": [["Sr", "2i", 0.3148, 0.6826, 0.1046], ["Ru", "1a", 0, 0, 0], ["Ru", "2i", 0.1702, 0.3813, 0.6955], ["Ru", "2i", 0.2056, 0.8781, 0.6891], ["Ru", "2i", 0.387, 0.2803, 0.3831], ["O", "2i", 0.0637, 0.2723, 0.916], ["O", "2i", 0.0911, 0.7616, 0.4537], ["O", "2i", 0.0917, 0.1295, 0.2508], ["O", "2i", 0.1043, 0.6058, 0.7832], ["O", "2i", 0.2831, 0.1682, 0.6099], ["O", "2i", 0.287, 0.0111, 0.9305], ["O", "2i", 0.32, 0.5159, 0.4769], ["O", "2i", 0.4835, 0.5509, 0.8109], ["O", "2i", 0.4969, 0.0838, 0.3238]], "relaxed_in": "r²SCAN", "starting_structure": "a guess, made by putting other elements into another crystal's structure, and relaxing or resizing it with learned potentials"}, "ground_state": {"method": "r²SCAN", "program": "our DFT code", "energy_above_hull_meV_per_atom": 15, "magnetic_order": "antiferromagnetic", "kind_of_order_is_decided_in_this_method": false}, "notes_on_the_results": {"notes": ["The remaining notes are on the crystal's structure and ground state.", "The magnetic order is undecided, since the lowest states are too close to rank with confidence.", "Against the structure on which the magnetic orders were first compared, the lowest one's relaxation strains the crystal by up to 1.9% and shifts atoms by up to 0.10 Å.", "Without a U, the gap in r²SCAN of a compound with moments on an open d shell can be several times too narrow.", "The ground state leaves out spin–orbit coupling, which is strong on Ru, and can change or remove the moments, and with them the order and any gap."]}, "run_times": {"this_property": ["Our DFT code, r²SCAN single point with density of states, 2 runs (54 atoms, 80 k-points, 288-point k-mesh for the density of states, spin-polarised): 11 to 12 min each on 16 vCPUs (AMD EPYC).", "Of these, the runs added for the analysis of the shells (methods run: r²SCAN) used 2.9 vCPU-hours.", "Of these, the runs added for the analysis of the band edges (methods run: r²SCAN) used 3.3 vCPU-hours.", "A calculation may also rest on runs that weren't added for it."]}}